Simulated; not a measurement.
{"formula": "CsAsO3", "space_group": "P2_1/c", "property": "effective masses", "method": {"name": "r²SCAN without spin–orbit coupling or phonons, as the bare bands' conductivity masses, averaged over each edge's carriers at 300 K", "program": "The DFT code and BoltzTraP2 26.3.1", "known_error": "We have no test on bands as narrow as its holes', whose masses depend strongly on the functional, and whose real carriers often hop as small polarons, while in our tests the electrons' masses of 12 semiconductors were 8% off HSE06's."}, "notes": ["A carrier's mass is the harmonic mean over directions.", "The distance to the next band is the least at one k-point, among the states within 0.1 eV of the edge.", "A density-of-states mass gives the effective density of states at 300 K, and can lie under the conductivity mass where a band isn't parabolic.", "Values are capped at 50 mₑ. A heavier mass is only rough, and the interpolation's noise can make it far too light.", "Coordinates of k are in the reciprocal axes of the conventional cell.", "The remaining notes are on the crystal's structure and ground state.", "The gap in r²SCAN is typically 20 to 30% too narrow, by our tests."], "structure": {"cell": {"a": 6.995, "b": 4.503, "c": 14.127, "beta": 113.14}, "sites": [["Cs", "4e", 0.1869, 0.145, 0.4072], ["As", "4e", 0.3595, 0.507, 0.6777], ["O", "4e", 0.1477, 0.1545, 0.1757], ["O", "4e", 0.3646, 0.6707, 0.5751], ["O", "4e", 0.4283, 0.7443, 0.2836]], "relaxed_in": "r²SCAN", "starting_structure": "a guess, made by putting other elements into another crystal's structure, and relaxing or resizing it with learned potentials"}, "values": {"electron_mass_mₑ": 0.59, "electron_masses_by_direction_mₑ": {"along b": 0.53, "at 27° from [101]": 0.59, "at 12° from [10−1]": 0.68}, "electron_density_of_states_mass_mₑ": 0.58, "effective_density_of_conduction_states_at_300_K_per_cm3": 1.1e+19, "conduction_bottom_at": "Γ", "distance_to_the_next_conduction_band_eV": 0.48, "hole_mass_mₑ": 25, "hole_masses_by_direction_mₑ": {"at 3° from a": 13, "along b": 34, "at 3° from the normal to the ab plane": "over 50"}, "hole_density_of_states_mass_mₑ": 17, "effective_density_of_valence_states_at_300_K_per_cm3": 1.8e+21, "valence_top_at": "zone-boundary point k = (0.5, 0.5, 0)", "distance_to_the_next_valence_band_eV": 0.0}, "ground_state": {"method": "r²SCAN", "program": "dft", "energy_above_hull_meV_per_atom": 0, "magnetic_order": "none"}, "notes_on_the_results": {"notes": ["Holes, whose edge lies at the zone-boundary point k = (0.5, 0.5, 0): 13.3 mₑ at 3° from a, 33.7 along b and 60 at 3° from the normal to the ab plane, with a harmonic mean of 24.6. Their density-of-states mass, with all bands and valleys, is 17.3 mₑ. Two bands meet at the edge, to within 5 meV."]}, "run_times": {"this_property": ["r²SCAN single point with band energies, 5 runs (20 atoms, 24 k-points): from 12 s (bands at 163 k-points) to 42 s (bands at 320 k-points) on 16 vCPUs, summing to 2.2 min.", "r²SCAN single point with band energies (20 atoms, 24 k-points, bands at 1 k-point): 9 s on 4 vCPUs (AMD EPYC).", "BoltzTraP2, band interpolation and Boltzmann transport (20 atoms, 12 bands, 356 irreducible k-points): 4 s on 4 vCPUs (AMD EPYC).", "Together these used 37 vCPU-minutes."]}}